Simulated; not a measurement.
{"material": "P4/mmm FePt(101) on C2/c SrGa₄O₇(100)", "family": "metals on semiconductors and insulators", "design": {"substrate": "SrGa4O7", "film": "FePt", "fit": 1}, "method": "One abrupt interface between two stoichiometric slabs in vacuum, at 0 K, with the film strained to the substrate. Indices are on the axes of each space group's standard setting. Each crystal was relaxed beforehand in r²SCAN+rVV10 in VASP. The learned potential PET-MAD ranked its faces and endings, and with D3 chose the arrangement, and but for magnetic metals and some other magnets set the film's thinning and inner displacements and each slab's far face, which DFT holds as they are. r²SCAN+rVV10 in our DFT code (PAW, 480 eV, dipole correction) relaxed up to 6 Å on each side of the interface, and the same atoms of each slab alone, for up to three pairs of endings. The values are those of the pair with the highest work of separation less the cost of its two cuts, which is the potential's less what the bare slabs gain in DFT. Band edges are those of the unstrained bulk crystals in HSE06, plus any spin–orbit shift from r²SCAN in VASP, lined up by the atoms' potentials in each slab's middle, and followed to the interface along any field there.", "check_against_measurements": {"summary": "The barriers were compared with published measurements on 249 pairs, whatever face was measured and with a pair's two barriers related by its measured gap, and were 0.45 eV off for electrons and 0.53 for holes (root mean square), with the largest misses on wide gaps. Their differences between two substrates under one metal beat predicting none, though for electrons only narrowly without the gaps of over 5 eV, but those between two metals on one substrate didn't: they were 0.44 eV off against 0.38, though 70% of those measured at 0.2 eV or more had the right sign. The works were compared with those of 62 pairs, mostly from liquid drops on ceramics or glass and then raised by 28% (the median by which the solid metals' calculated surface energies exceed their liquids' measured surface tensions), and were 0.76 J/m² too high on average, most of all on nitrides, SiC and diamond, and their differences were worse than predicting none (1.04 against 0.54 J/m²). The dipole is unchecked. Where two metals' barriers were calculated to differ by 0.65 eV or more, the measured difference was typically a third of that, so a ranking of metals is the calculation's, and may not hold in real contacts. The 25 electron barriers that were calculated at 0.6 eV or less, with 1.5 eV or more for holes, were 0.5 eV too low on average. About a fifth of the library was added after this comparison: most of its magnets, ordered alloys and semimetals, every crystal of over 24 atoms, and those with Pr, Nd or a noble gas. Eleven electron barriers with those metals, seven of them Cr's, were then 0.77 eV off, or 0.43 without Cr on BN, which was 2.2 eV too low. Three more were stopped unfinished.", "properties": {"electron barrier": {"bar": "missed, with an error in a change of substrate of 0.63 eV, against a bar of 0.40 and 1.31 for predicting no change", "least_change_taken_as_resolved": "0.65 eV"}, "hole barrier": {"bar": "missed, with an error in a change of substrate of 0.80 eV, against a bar of 0.40 and 1.71 for predicting no change", "least_change_taken_as_resolved": "0.8 eV"}}, "failed": {"a barrier's change between two metals on one substrate": "an error of 0.44 eV, against a bar of 0.40 and 0.38 for predicting no change", "work of separation": "an error in a change of 1.04 J/m², against a bar of 0.45 and 0.54 for predicting no change"}}, "known_limit": "Against measurements of liquid metals on crystals with a gap, this method's works of separation did worse than predicting no change. They are those of ideal, clean faces, and can be many times the measured ones, above all on diamond, SiC and nitrides.", "warnings": ["Nothing tests how far the two crystals would react in time, or whether this interface could be grown. Other faces, endings or oxygen contents can give very different values."], "substrate": {"formula": "SrGa4O7", "space_group": "C2/c", "lattice_lengths_A": [13.459, 9.214, 5.705], "face": "(100)", "cells_in_the_ending": 1, "outer_planes_before_relaxing": "Ga₂O₄, Ga₂O₂ at 0.8 Å, Ga₂O₂ at 2.7 Å", "on_the_relaxed_bare_face": "each element's outermost atom lies at a depth of 0.0 Å for O, 0.4 Å for Ga and 4.9 Å for Sr", "hse06_gap_eV": 4.37, "r2scan_rvv10_gap_without_spin_orbit_coupling_eV": 3.16, "spin_orbit_coupling_included": true, "bare_ionisation_energy_eV": 8.58, "bare_electron_affinity_eV": 4.2}, "film": {"formula": "FePt", "space_group": "P4/mmm", "lattice_lengths_A": [2.727, 2.727, 3.709], "face": "(101)", "cells_in_the_ending": 1, "outer_planes_before_relaxing": "FePt, FePt at 2.2 Å", "on_the_relaxed_bare_face": "each element's outermost atom lies at a depth of 0.0 Å for Fe and 0.3 Å for Pt", "note": "The lattice lengths are the unstrained crystal's, and the bare levels the strained film's.", "bare_work_function_eV": 4.79}, "fit": "4 cells of FePt(101) on 1 of SrGa₄O₇(100), with [010] along [001], in 52.6 Å² and 120 atoms; the film is strained by +4.6% and +0.1% in the plane and −2.6% along its normal", "values": {"electron_barrier_eV": 1.54, "hole_barrier_eV": 2.83, "work_of_separation_J_per_m2": 2.28, "shortest_distance_across_A": 1.96, "interface_dipole_eV": -0.96}, "standard_errors": {}, "definitions": {"electron_barrier_eV": "The substrate's conduction edge less the Fermi level.", "hole_barrier_eV": "The Fermi level less the substrate's valence edge.", "work_of_separation_J_per_m2": "The energy to part the interface into two relaxed slabs, with the film still strained.", "shortest_distance_across_A": "The shortest distance between an atom of the substrate and one of the film.", "interface_dipole_eV": "How far joining raises the film's levels against the substrate's, from where a common vacuum level puts them."}, "search": ["the learned potential PET-MAD, with D3's dispersion, relaxed 32 placings of 3 pairs of endings, and has a work of separation of 2.46 J/m² for this one", "SrGa₄O₇ ends, before relaxing and in one cell of its face, in Ga₂O₄, Ga₂O₂ at 0.8 Å, Ga₂O₂ at 2.7 Å", "FePt ends, before relaxing and in one cell of its face, in FePt, FePt at 2.2 Å", "FePt's (101) is (111) on the fcc-like axes that are often used for it", "the potential has no spin, and was given Cr in place of Fe", "in the search, ferromagnetic FePt kept its bulk's structure throughout"], "other_endings": ["in the same DFT with SrGa₄O₇ ending in Sr₂O₂, Ga₂O₄ at 1.5 Å, Ga₂O₂ at 2.3 Å, which ranks 0.69 J/m² behind: electron barrier 0.85 eV, hole barrier 3.53 eV, dipole +2.97 eV and work of separation 1.59 J/m², with a bare ionisation energy of 5.34 eV for SrGa₄O₇ and Fe–O nearest across (its joined cell's furthest atom, of Fe, moved 0.80 Å)"], "bonding": "shortest distance across 1.96 Å (Fe–O, the film's atom first); contacts within 1.17 times their covalent radii and 0.7 Å of both atoms' shortest: Fe–O 3.8 per nm² at 1.96–1.97 Å, Pt–O 3.8 per nm² at 2.26–2.27 Å, Pt–Ga 7.6 per nm² at 2.51–2.72 Å", "structure": {"cell_A": [[5.705, 0.0, 0.0], [0.0, 9.214, 0.0], [0.0, 0.0, 44.8]], "symbols": "Sr Sr O O O O Ga Ga O O Ga Ga O O O O Ga Ga O O Ga Ga O O Sr Sr O O O O Ga Ga O O Ga Ga O O O O Ga Ga O O Ga Ga O O Sr Sr O O O O Ga Ga O O Ga Ga O O O O Ga Ga O O Ga Ga O O Fe Pt Fe Pt Fe Pt Fe Pt Fe Pt Fe Pt Fe Pt Fe Pt Fe Pt Fe Pt Fe Pt Fe Pt Fe Pt Fe Pt Fe Pt Fe Pt Fe Pt Fe Pt Fe Pt Fe Pt Fe Pt Fe Pt Fe Pt Fe Pt", "substrate_atoms": 72, "positions_from_the_learned_potential_A": [[5.21, 7.0, 7.46], [2.35, 2.21, 7.46], [4.0, 9.19, 7.13], [1.14, 0.02, 7.13], [0.57, 5.06, 8.38], [3.42, 4.14, 8.39], [2.52, 8.66, 8.23], [5.36, 0.55, 8.23], [2.92, 6.91, 8.41], [0.07, 2.3, 8.42], [2.23, 5.38, 9.09], [5.08, 3.83, 9.09], [0.17, 8.38, 9.38], [3.03, 0.83, 9.37], [2.02, 5.16, 10.92], [4.87, 4.06, 10.92], [0.3, 8.4, 11.2], [3.15, 0.81, 11.2], [5.37, 6.83, 11.9], [2.52, 2.38, 11.9], [0.36, 5.19, 11.85], [3.21, 4.03, 11.84], [1.96, 8.78, 11.88], [4.82, 0.44, 11.88], [0.63, 1.73, 13.39], [3.49, 7.49, 13.39], [0.63, 4.28, 13.39], [3.49, 4.94, 13.39], [2.16, 0.44, 14.89], [5.01, 8.78, 14.89], [3.89, 4.05, 14.93], [1.03, 5.16, 14.93], [4.53, 2.37, 14.95], [1.68, 6.84, 14.95], [3.82, 0.81, 15.57], [0.97, 8.4, 15.57], [2.22, 4.02, 15.83], [5.07, 5.2, 15.83], [3.72, 0.59, 17.42], [0.87, 8.62, 17.42], [2.13, 3.79, 17.69], [4.98, 5.42, 17.69], [1.41, 2.24, 18.3], [4.27, 6.98, 18.3], [2.06, 0.56, 18.32], [4.91, 8.66, 18.32], [3.79, 4.17, 18.36], [0.93, 5.04, 18.36], [2.46, 6.34, 19.87], [5.31, 2.88, 19.87], [2.46, 8.88, 19.87], [5.31, 0.33, 19.87], [4.05, 5.02, 21.27], [1.19, 4.19, 21.28], [0.0, 8.66, 21.41], [2.85, 0.55, 21.41], [0.68, 6.99, 21.48], [3.53, 2.22, 21.48], [5.68, 5.4, 21.98], [2.83, 3.82, 21.98], [4.05, 8.62, 22.34], [1.19, 0.58, 22.34], [5.54, 5.02, 23.79], [2.69, 4.22, 23.78], [4.0, 8.47, 24.19], [1.16, 0.77, 24.2], [3.52, 6.9, 25.01], [0.66, 2.34, 25.02], [3.97, 5.06, 24.85], [1.12, 4.16, 24.86], [0.0, 8.71, 24.83], [2.89, 0.58, 24.77], [3.76, 5.77, 37.67], [5.19, 3.47, 37.67], [3.76, 4.16, 35.53], [5.19, 6.46, 35.53], [3.76, 2.54, 33.39], [5.19, 4.84, 33.39], [3.76, 5.53, 31.25], [5.19, 3.23, 31.25], [3.76, 3.91, 29.11], [5.19, 6.22, 29.11], [3.76, 6.9, 26.97], [5.19, 4.6, 26.97], [3.76, 1.16, 37.67], [5.19, 8.08, 37.67], [3.76, 8.76, 35.53], [5.19, 1.85, 35.53], [3.76, 7.15, 33.39], [5.19, 0.24, 33.39], [3.76, 0.92, 31.25], [5.19, 7.83, 31.25], [3.76, 8.52, 29.11], [5.19, 1.61, 29.11], [3.76, 2.3, 26.97], [5.19, 9.21, 26.97], [0.91, 5.77, 37.67], [2.34, 3.47, 37.67], [0.91, 4.16, 35.53], [2.34, 6.46, 35.53], [0.91, 2.54, 33.39], [2.34, 4.84, 33.39], [0.91, 5.53, 31.25], [2.34, 3.23, 31.25], [0.91, 3.91, 29.11], [2.34, 6.22, 29.11], [0.91, 6.9, 26.97], [2.34, 4.6, 26.97], [0.91, 1.16, 37.67], [2.34, 8.08, 37.67], [0.91, 8.76, 35.53], [2.34, 1.85, 35.53], [0.91, 7.15, 33.39], [2.34, 0.24, 33.39], [0.91, 0.92, 31.25], [2.34, 7.83, 31.25], [0.91, 8.52, 29.11], [2.34, 1.61, 29.11], [0.91, 2.3, 26.97], [2.34, 9.21, 26.97]], "relaxed_positions_A": [[5.21, 7.0, 7.46], [2.35, 2.21, 7.46], [4.0, 9.19, 7.13], [1.14, 0.02, 7.13], [0.57, 5.06, 8.38], [3.42, 4.14, 8.39], [2.52, 8.66, 8.23], [5.36, 0.55, 8.23], [2.92, 6.91, 8.41], [0.07, 2.3, 8.42], [2.23, 5.38, 9.09], [5.08, 3.83, 9.09], [0.17, 8.38, 9.38], [3.03, 0.83, 9.37], [2.02, 5.16, 10.92], [4.87, 4.06, 10.92], [0.3, 8.4, 11.2], [3.15, 0.81, 11.2], [5.37, 6.83, 11.9], [2.52, 2.38, 11.9], [0.36, 5.19, 11.85], [3.21, 4.03, 11.84], [1.96, 8.78, 11.88], [4.82, 0.44, 11.88], [0.63, 1.73, 13.39], [3.49, 7.49, 13.39], [0.63, 4.28, 13.39], [3.49, 4.94, 13.39], [2.16, 0.44, 14.89], [5.01, 8.78, 14.89], [3.89, 4.05, 14.93], [1.03, 5.16, 14.93], [4.53, 2.37, 14.95], [1.68, 6.84, 14.95], [3.82, 0.81, 15.57], [0.97, 8.4, 15.57], [2.22, 4.02, 15.83], [5.07, 5.2, 15.83], [3.72, 0.59, 17.42], [0.87, 8.62, 17.42], [2.13, 3.79, 17.69], [4.98, 5.42, 17.69], [1.41, 2.24, 18.3], [4.27, 6.98, 18.3], [2.06, 0.56, 18.32], [4.91, 8.66, 18.32], [3.79, 4.17, 18.36], [0.93, 5.04, 18.36], [2.46, 6.34, 19.87], [5.31, 2.88, 19.87], [2.46, 8.88, 19.87], [5.31, 0.33, 19.87], [4.06, 5.01, 21.27], [1.2, 4.2, 21.27], [-0.01, 8.65, 21.41], [2.84, 0.56, 21.41], [0.66, 6.99, 21.45], [3.51, 2.22, 21.47], [5.69, 5.39, 21.99], [2.83, 3.82, 22.0], [4.03, 8.61, 22.31], [1.18, 0.59, 22.31], [5.56, 5.05, 23.81], [2.71, 4.23, 23.8], [3.98, 8.43, 24.17], [1.12, 0.78, 24.16], [3.52, 6.86, 24.99], [0.67, 2.38, 24.93], [4.0, 5.04, 24.89], [1.15, 4.21, 24.88], [-0.06, 8.76, 24.83], [2.8, 0.45, 24.79], [3.85, 6.07, 37.74], [5.28, 3.76, 37.74], [3.85, 4.45, 35.6], [5.28, 6.75, 35.6], [3.85, 2.83, 33.46], [5.28, 5.14, 33.46], [3.85, 5.69, 31.27], [5.27, 3.38, 31.33], [3.86, 4.12, 29.24], [5.27, 6.41, 29.15], [3.78, 7.01, 26.93], [5.25, 4.65, 27.03], [3.85, 1.46, 37.74], [5.28, 8.37, 37.74], [3.85, 9.06, 35.6], [5.28, 2.15, 35.6], [3.85, 7.44, 33.46], [5.28, 0.53, 33.46], [3.84, 1.08, 31.24], [5.28, 8.04, 31.31], [3.85, 8.71, 29.14], [5.27, 1.8, 29.11], [3.85, 2.44, 27.02], [5.31, 9.27, 27.02], [1.0, 6.07, 37.74], [2.42, 3.76, 37.74], [1.0, 4.45, 35.6], [2.42, 6.75, 35.6], [1.0, 2.83, 33.46], [2.42, 5.14, 33.46], [0.99, 5.69, 31.26], [2.42, 3.4, 31.34], [0.98, 4.13, 29.23], [2.44, 6.39, 29.15], [0.99, 7.04, 27.08], [2.38, 4.59, 27.04], [1.0, 1.46, 37.74], [2.42, 8.37, 37.74], [1.0, 9.06, 35.6], [2.42, 2.15, 35.6], [1.0, 7.44, 33.46], [2.42, 0.53, 33.46], [1.0, 1.09, 31.26], [2.43, 8.03, 31.32], [1.04, 8.69, 29.09], [2.4, 1.84, 29.12], [0.92, 2.32, 26.88], [2.49, 9.36, 27.02]], "largest_force_eV_per_A": 0.052}, "run_times": ["structure search with the learned potential PET-MAD and D3 (120 atoms): 531 s on 16 vCPUs (AMD EPYC).", "r²SCAN+rVV10 potentials and edges of a bulk crystal in our DFT code (24 atoms): 7 s on 16 vCPUs (AMD EPYC).", "HSE06 band edges of a bulk crystal in our DFT code (24 atoms): 18 s on 60 vCPUs (AMD EPYC).", "r²SCAN+rVV10 relaxation of a slab in our DFT code, 8 runs (48 to 120 atoms): 78 to 3,709 s each on 16 vCPUs (Intel Xeon).", "r²SCAN+rVV10 single point of a slab in our DFT code, 2 runs (120 atoms): 330 to 574 s each on 60 vCPUs (Intel Xeon).", "r²SCAN+rVV10 single point of a slab in our DFT code, 3 runs (48 to 72 atoms): 100 to 352 s each on 16 vCPUs (Intel Xeon)."]}